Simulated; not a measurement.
{"series": "Pairs of B on a site of Si with a defect on a site of Si in 3C-SiC, at the charge -1", "what_changes": "the partner", "about": "These values are gathered from the members' own records, and the series may have further members that aren't given here. A pair of members is compared in the methods that have both. The methods disagree on it if two put it in opposite orders, each by more than any stated margin, and it's otherwise too close to tell if one is within that margin. Signs are counted likewise. A percentage is null where the mean size is within the margin. Agreement between methods doesn't show that they're right.", "quantities": [{"quantity": "the relaxation volume with the Fermi level tied to the valence band's edge, in Å³", "methods_and_checks": ["Plane-wave PAW DFT, from supercells' stresses, with each method on its own lattice. Against measurements, and as a share of their mean size, HSE06 missed the volumes of 12 dopants in Si, Ge, GaAs and diamond by 20% on average, the pressure shifts of 16 levels in Si, Ge, GaAs and InP by 19%, and the traceless dipoles of 6 defects in Si and diamond by 26%, with every clear sign right. Most of those levels' shifts are largely the band's own. No other host was checked, and so no oxide or nitride."], "members": [{"member": "Al on a site of Si", "HSE06": -2.6, "DD-r²SCAN": -2.4, "r²SCAN": -2.6}, {"member": "B on a site of Si", "HSE06": -10.2, "DD-r²SCAN": -9.9, "r²SCAN": -10.3}, {"member": "C on a site of Si", "note": "In the search this pair lay above its separated parts at every Fermi level, so it isn't bound, and would last only while they can't move.", "HSE06": -16.1, "DD-r²SCAN": -15.5, "r²SCAN": -15.7}, {"member": "a vacancy of Si", "HSE06": -3.0, "DD-r²SCAN": -2.6, "r²SCAN": -3.2}], "agreement": {"margin": 0.7, "all methods": {"on_each_member's_sign": {"agree": 4, "disagree": 0}, "on_each_pair's_order": {"agree": 5, "disagree": 0, "too_close_to_tell": 1}}, "DD-r²SCAN against HSE06": {"on_each_member's_sign": {"agree": 4, "disagree": 0}, "on_each_pair's_order": {"agree": 5, "disagree": 0, "too_close_to_tell": 1}, "mean_difference": 0.375, "mean_absolute_difference_as_percent_of_the_mean_size": 4.7, "mean_absolute_difference_in_changes_between_members_as_percent_of_their_mean_size": 2.7}, "r²SCAN against HSE06": {"on_each_member's_sign": {"agree": 4, "disagree": 0}, "on_each_pair's_order": {"agree": 5, "disagree": 0, "too_close_to_tell": 1}, "mean_difference": 0.025, "mean_absolute_difference_as_percent_of_the_mean_size": 2.2, "mean_absolute_difference_in_changes_between_members_as_percent_of_their_mean_size": 4.0}}}]}